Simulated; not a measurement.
{"series": "Wet etching of GeH(GeH₃)₂–H by HF₂⁻", "what_changes": "the number of explicit waters", "about": "These values are gathered from the members' own records, and the series may have further members that aren't given here. A pair of members is compared in the methods that have both. The methods disagree on it if two put it in opposite orders, each by more than any stated margin, and it's otherwise too close to tell if one is within that margin. Signs are counted likewise. A percentage is null where the mean size is within the margin. Agreement between methods doesn't show that they're right.", "quantities": [{"quantity": "the free-energy barrier at 25 °C, in kJ/mol, as the largest rise from the separate reactants, their complex or an intermediate", "methods_and_checks": ["Each cluster is a free molecule, whose name gives the bond that breaks after a dash, or as atoms 1 and 2 of its SMILES, and one step's rate isn't a film's etch rate. The functionals' values are def2-TZVPD single points by PySCF 2.15.1, in SMD water unless another continuum is named, on B3LYP-D4's structures, which a learned potential proposed, and with B3LYP-D4's vibrations. Any CCSD(T) is Psi4 1.11's DLPNO, with MP2's correction to the basis limit and ωB97M-V's solvation. The separate reactants are the cluster alone, and the etchant with its waters, each at 1 mol/L but for water, which is pure. Every method's barrier is along the path whose top is the lowest found by ωB97M-V, though it may start from a minimum beside that path, and every method's highest free energy is on that same path, which needn't be the lowest by the other methods. These calculations missed their check against measurements. ωB97M-V's barriers are 13 kJ/mol (17%) off on average for molecules in water, and order 49 of 53 clearly different pairs rightly, but its differences are about as far off as the measured ones are large. Against films' etch rates it's 27 kJ/mol (30%) off for Si, Ge and their compounds, and 44 (54%) too low for metals' oxides. It orders only 24 of 35 clear pairs of films rightly, and wrongly makes nitride faster than silica in dilute HF, and Ge slower than Si in H₂O₂.", {"for": ["no further water molecules", "1 further water molecule"], "about": "The continuum alone hydrates a small ion too weakly, so with few waters the separate reactants lie too high, by tens of kJ/mol where there are none, and the levels above them are too low. The barrier can still be much higher, with so little water to carry a proton or hydrate the group that leaves."}], "members": [{"member": "no further water molecules", "note": "Direct.", "ωB97M-V": 125.3, "PBE0-D3(BJ)": 124.6, "r²SCAN-D4": 111.3, "LC-ωPBE-D3(BJ)": 134.4, "ωB97M-V in C-PCM": 125.6}, {"member": "1 further water molecule", "note": "Direct.", "ωB97M-V": 134.6, "PBE0-D3(BJ)": 133.9, "r²SCAN-D4": 120.9, "LC-ωPBE-D3(BJ)": 142.9, "ωB97M-V in C-PCM": 140.4}, {"member": "2 further water molecules", "note": "Direct.", "ωB97M-V": 142.5, "PBE0-D3(BJ)": 141.1, "r²SCAN-D4": 128.5, "LC-ωPBE-D3(BJ)": 149.2, "ωB97M-V in C-PCM": 151.2}, {"member": "3 further water molecules", "note": "Direct.", "ωB97M-V": 143.2, "PBE0-D3(BJ)": 141.5, "r²SCAN-D4": 127.6, "LC-ωPBE-D3(BJ)": 150.6, "CCSD(T)": 166.6, "ωB97M-V in C-PCM": 144.4}, {"member": "4 further water molecules", "note": "Direct.", "ωB97M-V": 141.1, "PBE0-D3(BJ)": 140.0, "r²SCAN-D4": 127.4, "LC-ωPBE-D3(BJ)": 146.5, "ωB97M-V in C-PCM": 146.6}, {"member": "6 further water molecules", "note": "Direct.", "ωB97M-V": 135.9, "PBE0-D3(BJ)": 132.1, "r²SCAN-D4": 126.4, "LC-ωPBE-D3(BJ)": 136.5, "ωB97M-V in C-PCM": 143.6}], "agreement": {"margin": 4.0, "all methods": {"on_each_member's_sign": {"agree": 6, "disagree": 0}, "on_each_pair's_order": {"agree": 5, "disagree": 1, "too_close_to_tell": 9}}, "PBE0-D3(BJ) against ωB97M-V": {"on_each_member's_sign": {"agree": 6, "disagree": 0}, "on_each_pair's_order": {"agree": 11, "disagree": 0, "too_close_to_tell": 4}, "mean_difference": -1.57, "mean_absolute_difference_as_percent_of_the_mean_size": 1.1, "mean_absolute_difference_in_changes_between_members_as_percent_of_their_mean_size": 15.9}, "r²SCAN-D4 against ωB97M-V": {"on_each_member's_sign": {"agree": 6, "disagree": 0}, "on_each_pair's_order": {"agree": 8, "disagree": 0, "too_close_to_tell": 7}, "mean_difference": -13.4, "mean_absolute_difference_as_percent_of_the_mean_size": 9.8, "mean_absolute_difference_in_changes_between_members_as_percent_of_their_mean_size": 26.8}, "LC-ωPBE-D3(BJ) against ωB97M-V": {"on_each_member's_sign": {"agree": 6, "disagree": 0}, "on_each_pair's_order": {"agree": 9, "disagree": 0, "too_close_to_tell": 6}, "mean_difference": 6.25, "mean_absolute_difference_as_percent_of_the_mean_size": 4.6, "mean_absolute_difference_in_changes_between_members_as_percent_of_their_mean_size": 43.8}, "ωB97M-V in C-PCM against ωB97M-V": {"on_each_member's_sign": {"agree": 6, "disagree": 0}, "on_each_pair's_order": {"agree": 8, "disagree": 0, "too_close_to_tell": 7}, "mean_difference": 4.87, "mean_absolute_difference_as_percent_of_the_mean_size": 3.5, "mean_absolute_difference_in_changes_between_members_as_percent_of_their_mean_size": 52.2}}}, {"quantity": "the path's highest free energy above the separate reactants at 25 °C, in kJ/mol", "methods_and_checks": ["Each cluster is a free molecule, whose name gives the bond that breaks after a dash, or as atoms 1 and 2 of its SMILES, and one step's rate isn't a film's etch rate. The functionals' values are def2-TZVPD single points by PySCF 2.15.1, in SMD water unless another continuum is named, on B3LYP-D4's structures, which a learned potential proposed, and with B3LYP-D4's vibrations. Any CCSD(T) is Psi4 1.11's DLPNO, with MP2's correction to the basis limit and ωB97M-V's solvation. The separate reactants are the cluster alone, and the etchant with its waters, each at 1 mol/L but for water, which is pure. Every method's barrier is along the path whose top is the lowest found by ωB97M-V, though it may start from a minimum beside that path, and every method's highest free energy is on that same path, which needn't be the lowest by the other methods. These calculations missed their check against measurements. ωB97M-V's barriers are 13 kJ/mol (17%) off on average for molecules in water, and order 49 of 53 clearly different pairs rightly, but its differences are about as far off as the measured ones are large. Against films' etch rates it's 27 kJ/mol (30%) off for Si, Ge and their compounds, and 44 (54%) too low for metals' oxides. It orders only 24 of 35 clear pairs of films rightly, and wrongly makes nitride faster than silica in dilute HF, and Ge slower than Si in H₂O₂.", {"for": ["no further water molecules", "1 further water molecule"], "about": "The continuum alone hydrates a small ion too weakly, so with few waters the separate reactants lie too high, by tens of kJ/mol where there are none, and the levels above them are too low. The barrier can still be much higher, with so little water to carry a proton or hydrate the group that leaves."}], "members": [{"member": "no further water molecules", "ωB97M-V": 125.3, "PBE0-D3(BJ)": 124.6, "r²SCAN-D4": 111.3, "LC-ωPBE-D3(BJ)": 134.4, "ωB97M-V in C-PCM": 125.6}, {"member": "1 further water molecule", "ωB97M-V": 134.6, "PBE0-D3(BJ)": 133.9, "r²SCAN-D4": 120.9, "LC-ωPBE-D3(BJ)": 142.9, "ωB97M-V in C-PCM": 140.4}, {"member": "2 further water molecules", "ωB97M-V": 142.5, "PBE0-D3(BJ)": 141.1, "r²SCAN-D4": 128.5, "LC-ωPBE-D3(BJ)": 149.2, "ωB97M-V in C-PCM": 151.2}, {"member": "3 further water molecules", "ωB97M-V": 143.2, "PBE0-D3(BJ)": 141.5, "r²SCAN-D4": 127.6, "LC-ωPBE-D3(BJ)": 150.6, "CCSD(T)": 166.6, "ωB97M-V in C-PCM": 144.4}, {"member": "4 further water molecules", "ωB97M-V": 141.1, "PBE0-D3(BJ)": 140.0, "r²SCAN-D4": 127.4, "LC-ωPBE-D3(BJ)": 146.5, "ωB97M-V in C-PCM": 146.6}, {"member": "6 further water molecules", "ωB97M-V": 135.9, "PBE0-D3(BJ)": 132.1, "r²SCAN-D4": 126.4, "LC-ωPBE-D3(BJ)": 136.5, "ωB97M-V in C-PCM": 143.6}], "agreement": {"margin": 4.0, "all methods": {"on_each_member's_sign": {"agree": 6, "disagree": 0}, "on_each_pair's_order": {"agree": 5, "disagree": 1, "too_close_to_tell": 9}}, "PBE0-D3(BJ) against ωB97M-V": {"on_each_member's_sign": {"agree": 6, "disagree": 0}, "on_each_pair's_order": {"agree": 11, "disagree": 0, "too_close_to_tell": 4}, "mean_difference": -1.57, "mean_absolute_difference_as_percent_of_the_mean_size": 1.1, "mean_absolute_difference_in_changes_between_members_as_percent_of_their_mean_size": 15.9}, "r²SCAN-D4 against ωB97M-V": {"on_each_member's_sign": {"agree": 6, "disagree": 0}, "on_each_pair's_order": {"agree": 8, "disagree": 0, "too_close_to_tell": 7}, "mean_difference": -13.4, "mean_absolute_difference_as_percent_of_the_mean_size": 9.8, "mean_absolute_difference_in_changes_between_members_as_percent_of_their_mean_size": 26.8}, "LC-ωPBE-D3(BJ) against ωB97M-V": {"on_each_member's_sign": {"agree": 6, "disagree": 0}, "on_each_pair's_order": {"agree": 9, "disagree": 0, "too_close_to_tell": 6}, "mean_difference": 6.25, "mean_absolute_difference_as_percent_of_the_mean_size": 4.6, "mean_absolute_difference_in_changes_between_members_as_percent_of_their_mean_size": 43.8}, "ωB97M-V in C-PCM against ωB97M-V": {"on_each_member's_sign": {"agree": 6, "disagree": 0}, "on_each_pair's_order": {"agree": 8, "disagree": 0, "too_close_to_tell": 7}, "mean_difference": 4.87, "mean_absolute_difference_as_percent_of_the_mean_size": 3.5, "mean_absolute_difference_in_changes_between_members_as_percent_of_their_mean_size": 52.2}}}]}